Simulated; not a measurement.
{"formula": "Fr2KYI6", "space_group": "Fm-3m", "property": "Bader charges", "method": {"name": "r²SCAN+rVV10, with Bader's analysis of the density", "program": "our DFT code", "known_error": "In our tests on over 100 crystals, our DFT code's and VASP's mean charges of an element differed by 0.01 e in the median, and by about 0.3 e at most, in perchlorates, where our DFT code's match a calculation with all the electrons."}, "notes": ["A Bader charge is not an oxidation state: in a salt it's usually smaller, and in an alloy it also counts how the atoms share the space.", "Our own script averages the atoms' charges, and gives any maximum of the density on a bond between two like atoms of a non-metal or metalloid to those atoms.", "The values leave out spin–orbit coupling.", "The remaining notes are on the crystal's structure and ground state.", "Nearly all the compounds of Fr from which the hull is built are copies of like elements' compounds, so a missing competing phase is likelier than usual.", "The gap of a halide in r²SCAN+rVV10 is typically 25 to 35% too narrow, by our tests.", "With spin–orbit coupling a gap in r²SCAN+rVV10 is usually too narrow, so it needn't be nearer the real one than the gap without."], "values": {"mean_charges_e": {"Fr": 0.88, "K": 0.8, "Y": 1.98, "I": -0.76}, "mean_basin_volumes_Å3": {"Fr": 51.9, "K": 19.9, "Y": 15.5, "I": 57.5}}, "structure": {"cell": {"a": 12.526}, "sites": [["Fr", "8c", 0.25, 0.25, 0.25], ["K", "4a", 0, 0, 0], ["Y", "4b", 0.5, 0.5, 0.5], ["I", "24e", 0.261, 0, 0]], "relaxed_in": "r²SCAN+rVV10", "starting_structure": "a guess, made by putting other elements into another crystal's structure, with its cell estimated from like compounds, by learned potentials and a fit to DFT's volumes"}, "ground_state": {"method": "r²SCAN+rVV10", "program": "our DFT code", "energy_above_hull_meV_per_atom": 31, "magnetic_order": "none"}, "run_times": {"this_property": ["Our DFT code, r²SCAN+rVV10 single point with Bader charges (10 atoms, 5×5×5 k-mesh): 45 s on 4 vCPUs (Intel Xeon)."]}}